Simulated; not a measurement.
{"series": "Light impurities in Ti₂AlC, at Al vacancies", "what_changes": "the guest", "about": "These values are gathered from the members' own records, and the series may have further members that aren't given here. A pair of members is compared in the methods that have both. The methods disagree on it if two put it in opposite orders, each by more than any stated margin, and it's otherwise too close to tell if one is within that margin. Signs are counted likewise. A percentage is null where the mean size is within the margin. Agreement between methods doesn't show that they're right.", "quantities": [{"quantity": "the static solution energy from the guest's element, with the removed atom going to its own pure element, in eV", "methods_and_checks": ["Calculated in VASP, in an ideal crystal, at r²SCAN's structures, which began from learned potentials' searches. The other methods are single points. We found no sound measurement for this sort of guest and host, so these values are unchecked."], "members": [{"member": "H", "note": "The guest's element is taken as H₂ gas.", "r²SCAN": 2.02, "r²SCAN+rVV10": 2.07, "PBEsol": 1.96, "RPBE": 2.0}, {"member": "He", "note": "The guest's element is taken as He gas.", "r²SCAN": 3.7, "r²SCAN+rVV10": 3.78, "PBEsol": 3.6, "RPBE": 3.57}, {"member": "B", "note": "The guest's element is taken as α-rhombohedral B.", "r²SCAN": 2.41, "r²SCAN+rVV10": 2.39, "PBEsol": 2.41, "RPBE": 2.35}, {"member": "N", "note": "The guest's element is taken as N₂ gas.", "r²SCAN": 1.47, "r²SCAN+rVV10": 1.44, "PBEsol": 1.49, "RPBE": 1.78}, {"member": "O", "note": "The guest's element is taken as O₂ gas.", "r²SCAN": -1.53, "r²SCAN+rVV10": -1.55, "PBEsol": -1.38, "RPBE": -1.11}, {"member": "F", "note": "The guest's element is taken as F₂ gas.", "r²SCAN": -1.95, "r²SCAN+rVV10": -1.95, "PBEsol": -1.65, "RPBE": -1.49}, {"member": "P", "note": "The guest's element is taken as P₂ gas, which is not its standard state.", "r²SCAN": -1.7, "r²SCAN+rVV10": -1.93, "PBEsol": -2.05, "RPBE": -1.3}, {"member": "S", "note": "The guest's element is taken as S₂ gas, which is not its standard state.", "r²SCAN": -1.33, "r²SCAN+rVV10": -1.54, "PBEsol": -1.66, "RPBE": -0.96}, {"member": "Cl", "note": "The guest's element is taken as Cl₂ gas.", "r²SCAN": 0.12, "r²SCAN+rVV10": -0.02, "PBEsol": 0.01, "RPBE": 0.49}, {"member": "Ar", "note": "The guest's element is taken as Ar gas.", "r²SCAN": 5.18, "r²SCAN+rVV10": 5.07, "PBEsol": 4.84, "RPBE": 5.3}, {"member": "I", "note": "The guest's element is taken as I₂ gas, which is not its standard state. In the lowest interstitial at least one of the host's atoms has left its own site, which may take a high barrier. The values assume that such an atom stays near, though it may go off altogether and leave the guest with a vacancy. Its own record lists a doubt.", "r²SCAN": 0.67, "r²SCAN+rVV10": 0.39, "PBEsol": 0.11, "RPBE": 0.99}], "agreement": {"margin": 0.03, "all methods": {"on_each_member's_sign": {"agree": 10, "disagree": 0, "too_close_to_tell": 1}, "on_each_pair's_order": {"agree": 52, "disagree": 2, "too_close_to_tell": 1}}, "r²SCAN+rVV10 against r²SCAN": {"on_each_member's_sign": {"agree": 10, "disagree": 0, "too_close_to_tell": 1}, "on_each_pair's_order": {"agree": 53, "disagree": 0, "too_close_to_tell": 2}, "mean_difference": -0.0827, "mean_absolute_difference_as_percent_of_the_mean_size": 5.3, "mean_absolute_difference_in_changes_between_members_as_percent_of_their_mean_size": 5.0}, "PBEsol against r²SCAN": {"on_each_member's_sign": {"agree": 10, "disagree": 0, "too_close_to_tell": 1}, "on_each_pair's_order": {"agree": 52, "disagree": 2, "too_close_to_tell": 1}, "mean_difference": -0.125, "mean_absolute_difference_as_percent_of_the_mean_size": 10.5, "mean_absolute_difference_in_changes_between_members_as_percent_of_their_mean_size": 10.5}, "RPBE against r²SCAN": {"on_each_member's_sign": {"agree": 11, "disagree": 0}, "on_each_pair's_order": {"agree": 55, "disagree": 0}, "mean_difference": 0.233, "mean_absolute_difference_as_percent_of_the_mean_size": 13.5, "mean_absolute_difference_in_changes_between_members_as_percent_of_their_mean_size": 8.7}}}, {"quantity": "the static binding energy of an interstitial guest to the vacancy, positive where they attract, in eV", "methods_and_checks": ["Calculated in VASP, in an ideal crystal, at r²SCAN's structures, which began from learned potentials' searches. The other methods are single points. We found no sound measurement for this sort of guest and host, so these values are unchecked."], "members": [{"member": "H", "r²SCAN": 0.73, "r²SCAN+rVV10": 0.74, "PBEsol": 0.61, "RPBE": 0.65}, {"member": "He", "r²SCAN": 1.81, "r²SCAN+rVV10": 1.84, "PBEsol": 1.8, "RPBE": 1.75}, {"member": "B", "r²SCAN": 0.89, "r²SCAN+rVV10": 0.96, "PBEsol": 0.9, "RPBE": 0.79}, {"member": "N", "r²SCAN": 0.14, "r²SCAN+rVV10": 0.14, "PBEsol": 0.11, "RPBE": 0.17}, {"member": "O", "r²SCAN": 0.55, "r²SCAN+rVV10": 0.54, "PBEsol": 0.5, "RPBE": 0.58}, {"member": "F", "r²SCAN": 1.79, "r²SCAN+rVV10": 1.8, "PBEsol": 1.68, "RPBE": 1.67}, {"member": "P", "r²SCAN": 3.33, "r²SCAN+rVV10": 3.44, "PBEsol": 3.41, "RPBE": 3.16}, {"member": "S", "r²SCAN": 3.75, "r²SCAN+rVV10": 3.88, "PBEsol": 3.8, "RPBE": 3.48}, {"member": "Cl", "r²SCAN": 3.65, "r²SCAN+rVV10": 3.72, "PBEsol": 3.59, "RPBE": 3.44}, {"member": "Ar", "r²SCAN": 3.69, "r²SCAN+rVV10": 3.76, "PBEsol": 3.68, "RPBE": 3.56}, {"member": "I", "note": "In the lowest interstitial at least one of the host's atoms has left its own site, which may take a high barrier. The values assume that such an atom stays near, though it may go off altogether and leave the guest with a vacancy. Its own record lists a doubt.", "r²SCAN": 3.85, "r²SCAN+rVV10": 3.96, "PBEsol": 3.91, "RPBE": 3.63}], "agreement": {"margin": 0.03, "all methods": {"on_each_member's_sign": {"agree": 11, "disagree": 0}, "on_each_pair's_order": {"agree": 53, "disagree": 1, "too_close_to_tell": 1}}, "r²SCAN+rVV10 against r²SCAN": {"on_each_member's_sign": {"agree": 11, "disagree": 0}, "on_each_pair's_order": {"agree": 54, "disagree": 0, "too_close_to_tell": 1}, "mean_difference": 0.0545, "mean_absolute_difference_as_percent_of_the_mean_size": 2.6, "mean_absolute_difference_in_changes_between_members_as_percent_of_their_mean_size": 3.4}, "PBEsol against r²SCAN": {"on_each_member's_sign": {"agree": 11, "disagree": 0}, "on_each_pair's_order": {"agree": 54, "disagree": 0, "too_close_to_tell": 1}, "mean_difference": -0.0173, "mean_absolute_difference_as_percent_of_the_mean_size": 2.4, "mean_absolute_difference_in_changes_between_members_as_percent_of_their_mean_size": 4.5}, "RPBE against r²SCAN": {"on_each_member's_sign": {"agree": 11, "disagree": 0}, "on_each_pair's_order": {"agree": 53, "disagree": 1, "too_close_to_tell": 1}, "mean_difference": -0.118, "mean_absolute_difference_as_percent_of_the_mean_size": 5.9, "mean_absolute_difference_in_changes_between_members_as_percent_of_their_mean_size": 6.7}}}]}